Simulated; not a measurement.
{"series": "Ordered monolayers: R = undecyl; R–PO(OH)₂ → RPO₃H* + ½ H₂", "what_changes": "the face", "about": "These values are gathered from the members' own records, and the series may have further members that aren't given here. A pair of members is compared in the methods that have both. The methods disagree on it if two put it in opposite orders, each by more than any stated margin, and it's otherwise too close to tell if one is within that margin. Signs are counted likewise. A percentage is null where the mean size is within the margin. Agreement between methods doesn't show that they're right.", "quantities": [{"quantity": "the energy of the equation, per molecule, in eV", "methods_and_checks": ["Plane-wave PAW DFT in VASP 6.6.1, at 0 K with no vibrations. rev-vdW-DF2 relaxed the structures, and r²SCAN+rVV10, optB88-vdW and BEEF-vdW are single points on those. Each member's value is that of its density nearest to close packing, of up to three, leaving out any so crowded that a sparser layer is over 0.1 eV lower per molecule and lower even per area, and if possible any with an unbound molecule. Its note gives that density, which also moves its values. These calculations missed our marks against measured monolayers, as their changes of work function are off by 69 to 87%, mostly too negative, and their energies are unchecked. A second, harder search of 55 random layers found a packing over 0.1 eV lower for 3 of them, by up to 0.3 eV (16%). It moved their changes of work function, which depend strongly on the packing, by about 0.14 eV (12%) on average, and by up to 1.6 eV."], "members": [{"member": "bare Ag(111)", "note": "At 4.63 molecules per nm².", "rev-vdW-DF2": -1.88, "r²SCAN+rVV10": -2.21, "optB88-vdW": -2.43, "BEEF-vdW": -1.25}, {"member": "bare Al(111)", "note": "At 4.84 molecules per nm². This slab is thin: in single points with six more planes, three layers bound 0.05 to 0.14 eV (3 to 4%) more weakly, and their changes of work function were up to 0.1 eV (8%) more negative.", "rev-vdW-DF2": -3.27, "r²SCAN+rVV10": -3.34, "optB88-vdW": -3.82, "BEEF-vdW": -2.67}, {"member": "bare Au(111)", "note": "At 4.58 molecules per nm².", "rev-vdW-DF2": -1.29, "r²SCAN+rVV10": -1.46, "optB88-vdW": -1.79, "BEEF-vdW": -0.64}, {"member": "bare Co(0001)", "note": "At 4.76 molecules per nm².", "rev-vdW-DF2": -2.57, "r²SCAN+rVV10": -2.7, "optB88-vdW": -3.03, "BEEF-vdW": -1.91}, {"member": "bare Cu(100)", "note": "At 4.51 molecules per nm².", "rev-vdW-DF2": -2.59, "r²SCAN+rVV10": -2.93, "optB88-vdW": -3.11, "BEEF-vdW": -1.96}, {"member": "bare Cu(111)", "note": "At 4.55 molecules per nm².", "rev-vdW-DF2": -2.15, "r²SCAN+rVV10": -2.45, "optB88-vdW": -2.67, "BEEF-vdW": -1.42}, {"member": "bare Ir(111)", "note": "At 4.49 molecules per nm². ", "rev-vdW-DF2": -2.13, "r²SCAN+rVV10": -2.36, "optB88-vdW": -2.6, "BEEF-vdW": -1.49}, {"member": "bare Mo(110)", "note": "At 4.77 molecules per nm².", "rev-vdW-DF2": -3.68, "r²SCAN+rVV10": -3.94, "optB88-vdW": -4.16, "BEEF-vdW": -2.99}, {"member": "bare Ni(111)", "note": "At 4.81 molecules per nm².", "rev-vdW-DF2": -2.33, "r²SCAN+rVV10": -2.72, "optB88-vdW": -2.83, "BEEF-vdW": -1.79}, {"member": "bare NiAl(110)", "note": "At 4.33 molecules per nm².", "rev-vdW-DF2": -3.2, "r²SCAN+rVV10": -3.24, "optB88-vdW": -3.75, "BEEF-vdW": -2.83}, {"member": "bare Pt(111)", "note": "At 5.00 molecules per nm². One of the face's Pt has moved by 0.9 Å under the layer, and the values include that change of the face.", "rev-vdW-DF2": -1.64, "r²SCAN+rVV10": -1.92, "optB88-vdW": -2.16, "BEEF-vdW": -0.8}, {"member": "bare Rh(111)", "note": "At 4.60 molecules per nm².", "rev-vdW-DF2": -2.33, "r²SCAN+rVV10": -2.6, "optB88-vdW": -2.83, "BEEF-vdW": -1.68}, {"member": "bare Ru(0001)", "note": "At 4.54 molecules per nm².", "rev-vdW-DF2": -2.94, "r²SCAN+rVV10": -3.28, "optB88-vdW": -3.38, "BEEF-vdW": -2.07}, {"member": "bare RuAl(110)", "note": "At 3.99 molecules per nm².", "rev-vdW-DF2": -2.73, "r²SCAN+rVV10": -2.87, "optB88-vdW": -3.25, "BEEF-vdW": -2.01}, {"member": "bare Ta(110)", "note": "At 4.35 molecules per nm².", "rev-vdW-DF2": -3.89, "r²SCAN+rVV10": -4.11, "optB88-vdW": -4.41, "BEEF-vdW": -3.48}, {"member": "bare TiN(100)", "note": "At 4.48 molecules per nm².", "rev-vdW-DF2": -3.92, "r²SCAN+rVV10": -4.29, "optB88-vdW": -4.51, "BEEF-vdW": -3.3}, {"member": "bare W(110)", "note": "At 4.72 molecules per nm².", "rev-vdW-DF2": -3.69, "r²SCAN+rVV10": -3.93, "optB88-vdW": -4.14, "BEEF-vdW": -3.0}], "agreement": {"margin": 0.1, "all methods": {"on_each_member's_sign": {"agree": 17, "disagree": 0}, "on_each_pair's_order": {"agree": 123, "disagree": 1, "too_close_to_tell": 12}}, "r²SCAN+rVV10 against rev-vdW-DF2": {"on_each_member's_sign": {"agree": 17, "disagree": 0}, "on_each_pair's_order": {"agree": 125, "disagree": 0, "too_close_to_tell": 11}, "mean_difference": -0.242, "mean_absolute_difference_as_percent_of_the_mean_size": 8.9, "mean_absolute_difference_in_changes_between_members_as_percent_of_their_mean_size": 12.8}, "optB88-vdW against rev-vdW-DF2": {"on_each_member's_sign": {"agree": 17, "disagree": 0}, "on_each_pair's_order": {"agree": 130, "disagree": 0, "too_close_to_tell": 6}, "mean_difference": -0.508, "mean_absolute_difference_as_percent_of_the_mean_size": 18.7, "mean_absolute_difference_in_changes_between_members_as_percent_of_their_mean_size": 4.9}, "BEEF-vdW against rev-vdW-DF2": {"on_each_member's_sign": {"agree": 17, "disagree": 0}, "on_each_pair's_order": {"agree": 127, "disagree": 0, "too_close_to_tell": 9}, "mean_difference": 0.644, "mean_absolute_difference_as_percent_of_the_mean_size": 23.7, "mean_absolute_difference_in_changes_between_members_as_percent_of_their_mean_size": 14.5}}}, {"quantity": "the change of work function, in eV", "methods_and_checks": ["Plane-wave PAW DFT in VASP 6.6.1, at 0 K with no vibrations. rev-vdW-DF2 relaxed the structures, and r²SCAN+rVV10, optB88-vdW and BEEF-vdW are single points on those. Each member's value is that of its density nearest to close packing, of up to three, leaving out any so crowded that a sparser layer is over 0.1 eV lower per molecule and lower even per area, and if possible any with an unbound molecule. Its note gives that density, which also moves its values. These calculations missed our marks against measured monolayers, as their changes of work function are off by 69 to 87%, mostly too negative, and their energies are unchecked. A second, harder search of 55 random layers found a packing over 0.1 eV lower for 3 of them, by up to 0.3 eV (16%). It moved their changes of work function, which depend strongly on the packing, by about 0.14 eV (12%) on average, and by up to 1.6 eV."], "members": [{"member": "bare Ag(111)", "note": "At 4.63 molecules per nm².", "rev-vdW-DF2": -0.72, "r²SCAN+rVV10": -0.66, "optB88-vdW": -0.72, "BEEF-vdW": -0.5}, {"member": "bare Al(111)", "note": "At 4.84 molecules per nm². This slab is thin: in single points with six more planes, three layers bound 0.05 to 0.14 eV (3 to 4%) more weakly, and their changes of work function were up to 0.1 eV (8%) more negative.", "rev-vdW-DF2": -2.05, "r²SCAN+rVV10": -2.18, "optB88-vdW": -2.0, "BEEF-vdW": -1.97}, {"member": "bare Au(111)", "note": "At 4.58 molecules per nm².", "rev-vdW-DF2": -1.13, "r²SCAN+rVV10": -0.96, "optB88-vdW": -1.08, "BEEF-vdW": -0.87}, {"member": "bare Co(0001)", "note": "At 4.76 molecules per nm².", "rev-vdW-DF2": -1.74, "r²SCAN+rVV10": -1.78, "optB88-vdW": -1.69, "BEEF-vdW": -1.55}, {"member": "bare Cu(100)", "note": "At 4.51 molecules per nm².", "rev-vdW-DF2": -0.86, "r²SCAN+rVV10": -0.87, "optB88-vdW": -0.83, "BEEF-vdW": -0.68}, {"member": "bare Cu(111)", "note": "At 4.55 molecules per nm².", "rev-vdW-DF2": -1.04, "r²SCAN+rVV10": -1.09, "optB88-vdW": -0.98, "BEEF-vdW": -0.88}, {"member": "bare Ir(111)", "note": "At 4.49 molecules per nm². ", "rev-vdW-DF2": -2.13, "r²SCAN+rVV10": -2.1, "optB88-vdW": -2.08, "BEEF-vdW": -1.95}, {"member": "bare Mo(110)", "note": "At 4.77 molecules per nm².", "rev-vdW-DF2": -2.7, "r²SCAN+rVV10": -2.77, "optB88-vdW": -2.66, "BEEF-vdW": -2.51}, {"member": "bare Ni(111)", "note": "At 4.81 molecules per nm².", "rev-vdW-DF2": -1.32, "r²SCAN+rVV10": -1.21, "optB88-vdW": -1.28, "BEEF-vdW": -1.13}, {"member": "bare NiAl(110)", "note": "At 4.33 molecules per nm².", "rev-vdW-DF2": -1.89, "r²SCAN+rVV10": -2.01, "optB88-vdW": -1.88, "BEEF-vdW": -1.84}, {"member": "bare Pt(111)", "note": "At 5.00 molecules per nm². One of the face's Pt has moved by 0.9 Å under the layer, and the values include that change of the face.", "rev-vdW-DF2": -2.28, "r²SCAN+rVV10": -2.22, "optB88-vdW": -2.23, "BEEF-vdW": -2.07}, {"member": "bare Rh(111)", "note": "At 4.60 molecules per nm².", "rev-vdW-DF2": -1.55, "r²SCAN+rVV10": -1.46, "optB88-vdW": -1.5, "BEEF-vdW": -1.32}, {"member": "bare Ru(0001)", "note": "At 4.54 molecules per nm².", "rev-vdW-DF2": -2.62, "r²SCAN+rVV10": -2.58, "optB88-vdW": -2.57, "BEEF-vdW": -2.38}, {"member": "bare RuAl(110)", "note": "At 3.99 molecules per nm².", "rev-vdW-DF2": -1.08, "r²SCAN+rVV10": -1.08, "optB88-vdW": -1.04, "BEEF-vdW": -0.97}, {"member": "bare Ta(110)", "note": "At 4.35 molecules per nm².", "rev-vdW-DF2": -2.49, "r²SCAN+rVV10": -2.69, "optB88-vdW": -2.46, "BEEF-vdW": -2.41}, {"member": "bare TiN(100)", "note": "At 4.48 molecules per nm².", "rev-vdW-DF2": 0.37, "r²SCAN+rVV10": 0.53, "optB88-vdW": 0.42, "BEEF-vdW": 0.52}, {"member": "bare W(110)", "note": "At 4.72 molecules per nm².", "rev-vdW-DF2": -3.08, "r²SCAN+rVV10": -3.19, "optB88-vdW": -3.05, "BEEF-vdW": -2.94}], "agreement": {"margin": 0.3, "all methods": {"on_each_member's_sign": {"agree": 17, "disagree": 0}, "on_each_pair's_order": {"agree": 111, "disagree": 0, "too_close_to_tell": 25}}, "r²SCAN+rVV10 against rev-vdW-DF2": {"on_each_member's_sign": {"agree": 17, "disagree": 0}, "on_each_pair's_order": {"agree": 112, "disagree": 0, "too_close_to_tell": 24}, "mean_difference": -0.000588, "mean_absolute_difference_as_percent_of_the_mean_size": 5.0, "mean_absolute_difference_in_changes_between_members_as_percent_of_their_mean_size": 12.2}, "optB88-vdW against rev-vdW-DF2": {"on_each_member's_sign": {"agree": 17, "disagree": 0}, "on_each_pair's_order": {"agree": 113, "disagree": 0, "too_close_to_tell": 23}, "mean_difference": 0.04, "mean_absolute_difference_as_percent_of_the_mean_size": 2.3, "mean_absolute_difference_in_changes_between_members_as_percent_of_their_mean_size": 1.6}, "BEEF-vdW against rev-vdW-DF2": {"on_each_member's_sign": {"agree": 17, "disagree": 0}, "on_each_pair's_order": {"agree": 113, "disagree": 0, "too_close_to_tell": 23}, "mean_difference": 0.168, "mean_absolute_difference_as_percent_of_the_mean_size": 9.8, "mean_absolute_difference_in_changes_between_members_as_percent_of_their_mean_size": 6.9}}}]}